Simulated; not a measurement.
{"formula": "Cs2SnSb", "space_group": "Pmc2_1", "property": "orbital make-up of the electronic states", "method": {"name": "r²SCAN+rVV10, with Löwdin's projections of the states", "program": "our DFT code", "known_error": "In our tests on 61 crystals, our DFT code and VASP agreed within 0.05 eV on a centre and 1 point on a share nine times in ten, but another choice of orbitals often changes a share by 10 to 60% of itself, and typically moves a centre by 0.1 eV, or by 0.3 for an early metal's d and 0.7 for a metal's p."}, "notes": ["Our DFT code projects the states on free atoms' orbitals, made orthogonal by Löwdin's method, and our own script averages over energy, so counts and shares are approximate.", "A shell's centre is the mean energy of the middle 80% of its filled states, over all its element's atoms, and its marks are the means around their 10% and 90% points. Its count includes its share of the bonds, so a formally empty shell has one too.", "Energies are from the valence-band top, and states are counted down to −17 eV. A shell may have gaps between its marks, so its centre is a mean and needn't be a level. Weight in a distant band can pull a mark far out, and the centre too.", "The shares of the highest filled and the lowest empty state are means over any states that are degenerate with them. Those within 0.3 eV can differ, since a flatter band nearby can outweigh that state.", "The rest of the states lies in shells that aren't named, such as most elements' outer s, or in no orbital, as between the atoms. Most metals' empty p shells aren't projected on, so their neighbours' counts and shares take in part of that weight.", "The empty d shell of Cs isn't projected on, so the other atoms' shares take in part of that weight.", "These states are calculated without spin–orbit coupling, which would split Cs 5p, Sb 5p and Sn 5p."], "caution": "The crystal's structure or ground state is in some doubt; see the notes after the results.", "values": {"filled_shells": {"Cs 5p": {"electrons_per_atom": 6.0, "centre_eV": -10.48, "lower_mark_eV": -11.0, "upper_mark_eV": -10.0}, "Sn 5s": {"electrons_per_atom": 1.7, "centre_eV": -6.99, "lower_mark_eV": -10.2, "upper_mark_eV": -3.3}, "Sn 5p": {"electrons_per_atom": 2.7, "centre_eV": -2.57, "lower_mark_eV": null, "upper_mark_eV": -0.9}, "Sb 5s": {"electrons_per_atom": 1.7, "centre_eV": -9.03, "lower_mark_eV": -11.0, "upper_mark_eV": -6.5}, "Sb 5p": {"electrons_per_atom": 4.1, "centre_eV": -2.1, "lower_mark_eV": -5.1, "upper_mark_eV": -1.1}}, "shares_within_0.3_eV_of_the_valence_band_top_percent": {"Sn 5p": 64, "Sb 5p": 16, "Sn 5s": 10, "the rest": 10}, "shares_within_0.3_eV_of_the_conduction_band_bottom_percent": {"Sn 5p": 38, "Sb 5p": 21, "Sn 5s": 3, "Sb 5s": 1, "the rest": 37}, "shares_of_the_highest_filled_state_percent": {"Sn 5p": 67, "Sb 5p": 15, "Sn 5s": 11, "the rest": 7}, "shares_of_the_lowest_empty_state_percent": {"Sn 5p": 33, "Sb 5p": 23, "Sn 5s": 5, "the rest": 39}}, "structure": {"cell": {"a": 6.615, "b": 7.294, "c": 14.059}, "sites": [["Cs", "2a", 0, 0.1086, 0], ["Cs", "2a", 0, 0.331, 0.3218], ["Cs", "2b", 0.5, 0.119, 0.1835], ["Cs", "2b", 0.5, 0.329, 0.8517], ["Sn", "4c", 0.2304, 0.3994, 0.589], ["Sb", "2a", 0, 0.1728, 0.7245], ["Sb", "2b", 0.5, 0.1835, 0.4651]], "relaxed_in": "r²SCAN+rVV10", "starting_structure": "a guess, made by putting other elements into another crystal's structure, and relaxing or resizing it with learned potentials"}, "ground_state": {"method": "r²SCAN+rVV10", "program": "our DFT code", "energy_above_hull_meV_per_atom": 0, "magnetic_order": "none"}, "notes_on_the_results": {"notes": ["Part of Sn 5p lies far down, among the s bands, which pull its lower mark down to −8.0 eV, so that isn't given as a value.", "The highest energy at which Cs 5p holds most of the states is −9.76 eV, with no empty range between that and the next filled states.", "The remaining notes are on the crystal's structure and ground state.", "In r²SCAN+rVV10, a gap as narrow as this crystal's is often half the real one, or less."]}, "run_times": {"this_property": ["Our DFT code, r²SCAN+rVV10 single point with density of states (16 atoms, 60 k-points, 288-point k-mesh for the density of states): 2.0 min on 16 vCPUs (Intel Xeon)."]}}